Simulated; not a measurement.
{"formula": "FrTl3Cl8", "space_group": "P-3m1", "property": "band gap", "method": {"name": "HSE06, without phonons or spin–orbit coupling, but for the values that name the coupling", "program": "dft", "known_error": "In our tests on 150 semiconductors to which it gave 1 to 4 eV, HSE06 missed the measured gap by 0.3 eV on average, and was up to about 1 eV too narrow in ionic ones."}, "notes": ["The change that spin–orbit coupling makes to the gap is from HSE06 made self-consistent with it.", "The remaining notes are on the crystal's structure and ground state.", "Nearly all the compounds of Fr from which the hull is built are copies of like elements' compounds, so a missing competing phase is likelier than usual."], "values": {"band_gap_eV": 2.99, "gap_type": "indirect", "valence_top_at": "K", "conduction_bottom_at": "A", "least_direct_gap_eV": 3.11, "least_direct_gap_at": "A", "band_gap_with_spin_orbit_eV": 2.97, "least_direct_gap_with_spin_orbit_eV": 3.07}, "structure": {"cell": {"a": 7.572, "c": 10.441}, "sites": [["Fr", "1a", 0, 0, 0], ["Tl", "1b", 0, 0, 0.5], ["Tl", "2d", "1/3", "2/3", 0.1925], ["Cl", "2d", "1/3", "2/3", 0.9597], ["Cl", "6i", 0.1592, 0.8408, 0.2776]], "relaxed_in": "r²SCAN+rVV10", "starting_structure": "a guess, made by putting other elements into another crystal's structure, with its cell estimated from like compounds, by learned potentials and a fit to DFT's volumes"}, "ground_state": {"method": "r²SCAN+rVV10", "program": "dft", "energy_above_hull_meV_per_atom": 108, "band_gap_eV": 2.35, "band_gap_with_spin_orbit_eV": 2.33, "magnetic_order": "none"}, "run_times": {"this_property": ["HSE06 single point with band energies (12 atoms, 18 k-points, bands at 2 k-points): 40 s on 32 vCPUs (Intel Xeon).", "HSE06 single point with band energies (12 atoms, 9 k-points, bands at 1 k-point): 16 s on 16 vCPUs (Intel Xeon).", "HSE06+SOC single point with band energies (12 atoms, 9 k-points, bands at 1 k-point): 5.7 min on 32 vCPUs (Intel Xeon).", "Together these used 3.5 vCPU-hours."]}}